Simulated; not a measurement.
{"material": "Ia-3 Lu₂O₃(100) on C2/c LuNbO₄(010)", "family": "junctions of semiconductors and insulators", "design": {"substrate": "LuNbO4", "film": "Lu2O3", "fit": 1}, "method": "One abrupt interface between two stoichiometric slabs in vacuum, at 0 K, with the film strained to the substrate. Indices are on the axes of each space group's standard setting. Each crystal was relaxed beforehand in r²SCAN+rVV10 in VASP. The learned potential PET-MAD ranked its faces and endings, and with D3 chose the arrangement, and but for magnetic metals and some other magnets set the film's thinning and inner displacements and each slab's far face, which DFT holds as they are. r²SCAN+rVV10 in our DFT code (PAW, 480 eV, dipole correction) relaxed up to 6 Å on each side of the interface, and the same atoms of each slab alone, for up to three pairs of endings. The values are those of the pair with the highest work of separation less the cost of its two cuts, which is the potential's less what the bare slabs gain in DFT. Band edges are those of the unstrained bulk crystals in HSE06, plus any spin–orbit shift from r²SCAN in VASP, lined up by the atoms' potentials in each slab's middle, and followed to the interface along any field there.", "check_against_measurements": {"summary": "The valence offsets were compared with published measurements on 103 pairs, whatever face was measured, and the conduction offsets on 40, many of them derived from measured gaps. They were 0.91 and 0.93 eV off (root mean square). Half of the valence offsets were within 0.38 eV, but 19 missed by over 1 eV, and the worst by 3.9 eV. Sorted afterwards, those with a face that is said to be made neutral by a partly filled plane, or with a warning of a field, did no better than predicting no change, and those with a gap of over 6 eV were about 1.2 eV off. The work and the dipole are unchecked. About a fifth of the library was added after this comparison: most of its magnets, ordered alloys and semimetals, every crystal of over 24 atoms, and those with Pr, Nd or a noble gas.", "properties": {"valence offset": {"bar": "missed, with a mean error in a change of 0.92 eV, against a bar of 0.35 and 1.76 for predicting no change", "least_change_taken_as_resolved": "0.95 eV"}, "conduction offset": {"bar": "missed, with a mean error in a change of 0.70 eV, against a bar of 0.35 and 1.42 for predicting no change", "least_change_taken_as_resolved": "0.95 eV"}}}, "warnings": ["The 4f electrons of Lu are held in the core, as for a trivalent atom, by pslibrary's PAW files with an added f projector that was set by agreement with VASP.", "Only those faces of Lu₂O₃ that have small cells were tried, so it may have one of lower energy.", "Nothing tests how far the two crystals would react in time, or whether this interface could be grown. Other faces, endings or oxygen contents can give very different values."], "caution": "Some of these results are doubtful; see the notes after them.", "substrate": {"formula": "LuNbO4", "space_group": "C2/c", "face": "(010)", "cells_in_the_ending": 1, "outer_planes_before_relaxing": "O₂, LuNb at 1.0 Å, O₂ at 1.9 Å, O₂ at 2.6 Å", "on_the_relaxed_bare_face": "each element's outermost atom lies at a depth of 0.0 Å for O, 1.0 Å for Lu and 1.0 Å for Nb", "hse06_gap_eV": 5.2, "r2scan_rvv10_gap_without_spin_orbit_coupling_eV": 4.1, "spin_orbit_coupling_included": true, "bare_ionisation_energy_eV": 8.67, "bare_electron_affinity_eV": 3.46}, "film": {"formula": "Lu2O3", "space_group": "Ia-3", "face": "(100)", "cells_in_the_ending": 1, "outer_planes_before_relaxing": "O₂, Lu₂ at 1.2 Å, Lu₂ at 1.6 Å, O₆ at 2.4 Å (the cut goes through a plane of O₈, and leaves it partly filled, with O₂)", "on_the_relaxed_bare_face": "each element's outermost atom lies at a depth of 0.0 Å for O and 1.2 Å for Lu", "note": "The lattice lengths are the unstrained crystal's, and the bare levels the strained film's.", "hse06_gap_eV": 5.72, "r2scan_rvv10_gap_without_spin_orbit_coupling_eV": 4.64, "spin_orbit_coupling_included": true, "bare_ionisation_energy_eV": 7.93, "bare_electron_affinity_eV": 2.22}, "fit": "1 cell of Lu₂O₃(100) on 4 of LuNbO₄(010), with [010] along [001], in 103.4 Å² and 352 atoms; the film is strained by +3.0% and −4.2% in the plane and +0.8% along its normal", "values": {"valence_offset_eV": 0.5, "conduction_offset_eV": 1.01, "work_of_separation_J_per_m2": 1.67, "shortest_distance_across_A": 2.15, "interface_dipole_eV": -0.24, "alignment": "staggered (type II), with the lower conduction edge in LuNbO₄ and the higher valence edge in Lu₂O₃"}, "standard_errors": {}, "definitions": {"valence_offset_eV": "The film's valence edge less the substrate's.", "conduction_offset_eV": "The film's conduction edge less the substrate's.", "work_of_separation_J_per_m2": "The energy to part the interface into two relaxed slabs, with the film still strained.", "shortest_distance_across_A": "The shortest distance between an atom of the substrate and one of the film.", "interface_dipole_eV": "How far joining raises the film's levels against the substrate's, from where a common vacuum level puts them."}, "search": ["the learned potential PET-MAD, with D3's dispersion, relaxed 32 placings of 2 pairs of endings, and has a work of separation of 1.70 J/m² for this one", "LuNbO₄ ends, before relaxing and in one cell of its face, in O₂, LuNb at 1.0 Å, O₂ at 1.9 Å, O₂ at 2.6 Å", "Lu₂O₃ ends, before relaxing and in one cell of its face, in O₂, Lu₂ at 1.2 Å, Lu₂ at 1.6 Å, O₆ at 2.4 Å (the cut goes through a plane of O₈, and leaves it partly filled, with O₂)"], "other_endings": ["in the same DFT with Lu₂O₃ ending in O, Lu₂ at 1.2 Å, Lu₂ at 1.6 Å, O₇ at 2.4 Å (the cut goes through a plane of O₈, and leaves it partly filled, with O), which ranks 0.43 J/m² behind: valence offset +2.66 eV, conduction offset +3.18 eV, dipole −0.09 eV and work of separation 1.30 J/m², with a bare ionisation energy of 5.91 eV for Lu₂O₃ and O–Nb nearest across (its joined cell's furthest atom, of O, moved 0.73 Å; less sure, for states deep in a bare slab's gap)"], "bonding": "shortest distance across 2.15 Å (O–Lu, the film's atom first); contacts within 1.17 times their covalent radii and 0.7 Å of both atoms' shortest: O–Lu 1.9 per nm² at 2.15–2.16 Å, O–Nb 1.9 per nm² at 2.17 Å, Lu–O 6.8 per nm² at 2.21–2.95 Å", "structure": {"cell_A": [[10.038, 0.0, 0.0], [0.692, 10.301, 0.0], [0.0, 0.0, 57.6]], "symbols": "O O Lu Nb O O O O Nb Lu O O O O Lu Nb O O O O Nb Lu O O O O Lu Nb O O O O Nb Lu O O O O Lu Nb O O O O Nb Lu O O O O Lu Nb O O O O Nb Lu O O O O Lu Nb O O O O Nb Lu O O O O Lu Nb O O O O Nb Lu O O O O Lu Nb O O O O Nb Lu O O O O Lu Nb O O O O Nb Lu O O O O Lu Nb O O O O Nb Lu O O O O Lu Nb O O O O Nb Lu O O O O Lu Nb O O O O Nb Lu O O O O Lu Nb O O O O Nb Lu O O O O Lu Nb O O O O Nb Lu O O O O Lu Nb O O O O Nb Lu O O O O Lu Nb O O O O Nb Lu O O O O Lu Lu Lu Lu O O O O O O O O O O Lu Lu Lu Lu Lu Lu Lu Lu O O O O O O O O O O O O Lu Lu Lu Lu Lu Lu Lu Lu O O O O O O O O O O O O Lu Lu Lu Lu Lu Lu Lu Lu O O O O O O O O O O O O Lu Lu Lu Lu Lu Lu Lu Lu O O O O O O O O O O O O Lu Lu Lu Lu Lu Lu Lu Lu O O O O O O O O O O O O Lu Lu Lu Lu Lu Lu Lu Lu O O O O O O O O O O O O Lu Lu Lu Lu Lu Lu Lu Lu O O O O O O O O O O Lu Lu Lu Lu O O", "substrate_atoms": 192, "positions_from_the_learned_potential_A": [[10.17, 4.06, 6.7], [2.73, 1.11, 6.69], [1.42, 2.58, 7.69], [3.76, 0.01, 7.72], [2.89, 3.91, 8.56], [4.99, 1.25, 8.57], [2.43, 1.31, 9.36], [0.43, 3.85, 9.37], [1.26, 0.0, 10.14], [3.94, 2.58, 10.38], [5.07, 0.86, 11.26], [2.81, 4.29, 11.26], [2.64, 1.71, 12.1], [5.24, 3.44, 12.1], [3.76, -0.0, 13.01], [1.43, 2.58, 13.21], [0.28, 1.28, 14.04], [2.57, 3.87, 14.04], [5.08, 3.87, 14.72], [2.79, 1.28, 14.72], [3.94, 2.58, 15.56], [1.25, -0.0, 15.76], [2.73, 3.44, 16.67], [0.13, 1.71, 16.67], [0.3, 4.28, 17.45], [2.55, 0.87, 17.45], [1.43, 2.58, 18.36], [3.76, -0.0, 18.56], [2.96, 3.86, 19.4], [4.91, 1.29, 19.4], [2.4, 1.29, 20.08], [0.45, 3.86, 20.08], [1.25, 0.0, 20.92], [3.94, 2.58, 21.11], [5.06, 0.87, 22.02], [2.81, 4.28, 22.02], [2.65, 1.73, 22.93], [5.27, 3.43, 22.78], [4.11, 5.15, 23.68], [1.46, 2.64, 24.01], [0.27, 1.33, 24.83], [2.5, 4.04, 24.7], [5.08, 3.74, 25.34], [2.87, 1.4, 25.67], [4.1, 2.66, 26.61], [1.34, 0.07, 26.39], [2.7, 3.5, 27.38], [9.78, 1.22, 27.51], [10.51, 9.21, 6.7], [3.07, 6.26, 6.69], [1.77, 7.73, 7.69], [4.11, 5.16, 7.72], [3.24, 9.06, 8.56], [5.33, 6.4, 8.57], [2.77, 6.46, 9.36], [0.78, 9.0, 9.37], [1.6, 5.15, 10.14], [4.28, 7.73, 10.38], [5.41, 6.01, 11.26], [3.16, 9.44, 11.26], [2.99, 6.86, 12.1], [5.58, 8.59, 12.1], [4.11, 5.15, 13.01], [1.77, 7.73, 13.21], [0.63, 6.43, 14.04], [2.92, 9.02, 14.04], [5.43, 9.02, 14.72], [3.14, 6.43, 14.72], [4.28, 7.73, 15.56], [1.6, 5.15, 15.76], [3.07, 8.59, 16.67], [0.48, 6.86, 16.67], [0.65, 9.43, 17.45], [2.9, 6.02, 17.45], [1.77, 7.73, 18.36], [4.11, 5.15, 18.56], [3.31, 9.01, 19.4], [5.26, 6.44, 19.4], [2.75, 6.44, 20.08], [0.8, 9.01, 20.08], [1.6, 5.15, 20.92], [4.28, 7.73, 21.11], [5.41, 6.02, 22.02], [3.16, 9.43, 22.02], [2.95, 6.88, 22.78], [5.57, 8.57, 22.92], [3.76, 0.0, 23.79], [1.8, 7.75, 23.94], [0.58, 6.49, 24.78], [2.85, 9.13, 24.75], [5.34, 8.91, 25.67], [3.14, 6.57, 25.34], [4.12, 7.64, 26.62], [1.7, 5.23, 26.4], [3.04, 8.86, 27.64], [10.36, 6.82, 27.42], [5.15, 4.06, 6.7], [7.75, 1.11, 6.69], [6.44, 2.58, 7.69], [8.78, 0.01, 7.72], [7.91, 3.91, 8.56], [10.01, 1.25, 8.57], [7.44, 1.31, 9.36], [5.45, 3.85, 9.37], [6.27, 0.0, 10.14], [8.96, 2.58, 10.38], [10.08, 0.86, 11.26], [7.83, 4.29, 11.26], [7.66, 1.71, 12.1], [10.25, 3.44, 12.1], [8.78, -0.0, 13.01], [6.45, 2.58, 13.21], [5.3, 1.28, 14.04], [7.59, 3.87, 14.04], [10.1, 3.87, 14.72], [7.81, 1.28, 14.72], [8.96, 2.58, 15.56], [6.27, -0.0, 15.76], [7.74, 3.44, 16.67], [5.15, 1.71, 16.67], [5.32, 4.28, 17.45], [7.57, 0.87, 17.45], [6.45, 2.58, 18.36], [8.78, -0.0, 18.56], [7.98, 3.86, 19.4], [9.93, 1.29, 19.4], [7.42, 1.29, 20.08], [5.47, 3.86, 20.08], [6.27, 0.0, 20.92], [8.96, 2.58, 21.11], [10.08, 0.87, 22.02], [7.83, 4.28, 22.02], [7.67, 1.7, 22.85], [10.25, 3.44, 22.9], [9.13, 5.15, 23.77], [6.42, 2.56, 23.94], [5.36, 1.19, 24.76], [7.64, 3.81, 24.78], [10.16, 3.81, 25.64], [7.76, 1.25, 25.52], [8.99, 2.46, 26.33], [6.88, 10.23, 26.39], [7.9, 3.48, 27.42], [5.17, 1.44, 27.64], [5.5, 9.21, 6.7], [8.09, 6.26, 6.69], [6.79, 7.73, 7.69], [9.13, 5.16, 7.72], [8.25, 9.06, 8.56], [10.35, 6.4, 8.57], [7.79, 6.46, 9.36], [5.8, 9.0, 9.37], [6.62, 5.15, 10.14], [9.3, 7.73, 10.38], [10.43, 6.01, 11.26], [8.17, 9.44, 11.26], [8.0, 6.86, 12.1], [10.6, 8.59, 12.1], [9.13, 5.15, 13.01], [6.79, 7.73, 13.21], [5.65, 6.43, 14.04], [7.94, 9.02, 14.04], [10.45, 9.02, 14.72], [8.16, 6.43, 14.72], [9.3, 7.73, 15.56], [6.62, 5.15, 15.76], [8.09, 8.59, 16.67], [5.49, 6.86, 16.67], [5.67, 9.43, 17.45], [7.92, 6.02, 17.45], [6.79, 7.73, 18.36], [9.13, 5.15, 18.56], [8.33, 9.01, 19.4], [10.28, 6.44, 19.4], [7.77, 6.44, 20.08], [5.82, 9.01, 20.08], [6.62, 5.15, 20.92], [9.3, 7.73, 21.11], [10.43, 6.02, 22.02], [8.18, 9.43, 22.02], [8.01, 6.86, 22.9], [10.59, 8.6, 22.85], [9.48, 10.3, 23.73], [6.76, 7.66, 24.0], [5.72, 6.26, 24.7], [7.94, 8.97, 24.84], [10.49, 9.05, 25.52], [8.1, 6.49, 25.64], [9.27, 7.84, 26.33], [6.52, 5.07, 26.4], [8.48, 9.08, 27.51], [5.54, 6.82, 27.38], [5.65, 9.05, 50.91], [2.55, 1.21, 50.9], [1.28, 2.01, 49.63], [6.93, 8.26, 49.63], [9.12, 5.14, 49.35], [4.45, 10.28, 49.76], [7.41, 6.34, 48.88], [2.96, 8.95, 48.64], [5.25, 1.32, 48.64], [0.79, 3.93, 48.88], [8.4, 9.24, 48.51], [9.85, 1.03, 48.52], [2.48, 1.44, 48.01], [10.21, 6.41, 48.17], [5.72, 8.83, 48.02], [8.03, 3.86, 48.17], [6.35, 0.09, 47.31], [1.85, 10.18, 47.31], [1.44, 5.06, 47.14], [6.76, 5.2, 47.14], [9.23, 2.47, 47.14], [4.03, 7.91, 47.19], [9.02, 7.8, 47.14], [4.18, 2.36, 47.19], [10.6, 8.77, 46.15], [2.81, 3.7, 46.12], [7.65, 1.5, 46.15], [5.4, 6.57, 46.12], [10.12, 4.1, 45.85], [8.13, 6.16, 45.85], [4.89, 1.0, 45.78], [3.32, 9.27, 45.78], [5.55, 3.79, 45.99], [0.37, 1.28, 45.63], [7.83, 8.99, 45.63], [2.66, 6.48, 45.99], [4.1, 5.14, 44.98], [9.47, 10.28, 44.94], [1.84, 8.02, 44.6], [6.74, 7.41, 44.6], [6.37, 2.25, 44.6], [1.47, 2.85, 44.6], [4.45, 10.28, 44.26], [9.12, 5.13, 44.21], [2.3, 1.31, 43.39], [7.47, 3.8, 43.5], [0.73, 6.46, 43.5], [5.9, 8.95, 43.39], [7.76, 0.97, 43.34], [10.49, 9.3, 43.34], [2.99, 4.08, 43.33], [5.21, 6.18, 43.33], [8.0, 6.6, 42.96], [5.05, 1.44, 43.06], [10.25, 3.66, 42.97], [3.16, 8.82, 43.06], [1.59, 5.13, 42.0], [6.61, 5.13, 41.99], [6.96, 10.28, 42.0], [1.94, 10.28, 42.0], [4.61, 7.75, 41.95], [8.62, 2.51, 42.04], [3.6, 2.51, 41.95], [9.63, 7.75, 42.04], [5.23, 3.66, 41.03], [8.18, 8.82, 40.94], [2.98, 6.6, 41.03], [10.07, 1.43, 40.94], [5.47, 9.3, 40.65], [2.74, 0.96, 40.65], [10.23, 6.18, 40.66], [8.02, 4.08, 40.66], [0.88, 8.95, 40.61], [5.75, 6.47, 40.49], [2.45, 3.8, 40.49], [7.32, 1.32, 40.6], [9.47, 10.28, 39.72], [4.1, 5.13, 39.79], [6.49, 2.89, 39.42], [1.37, 2.22, 39.42], [1.72, 7.38, 39.42], [6.84, 8.04, 39.42], [9.12, 5.13, 39.11], [4.45, 10.28, 39.04], [7.67, 6.47, 38.23], [2.8, 8.95, 38.34], [5.4, 1.31, 38.35], [0.54, 3.8, 38.23], [3.08, 6.12, 38.19], [5.13, 4.15, 38.19], [8.36, 9.23, 38.17], [9.89, 1.03, 38.17], [2.64, 1.45, 37.8], [10.42, 6.59, 37.9], [5.57, 8.81, 37.81], [7.83, 3.67, 37.9], [6.96, 10.28, 36.84], [1.94, 10.28, 36.84], [1.59, 5.13, 36.84], [6.61, 5.13, 36.84], [9.29, 2.6, 36.79], [3.94, 7.67, 36.88], [8.96, 7.67, 36.79], [4.27, 2.6, 36.88], [10.59, 8.81, 35.87], [2.81, 3.67, 35.78], [7.65, 1.45, 35.87], [5.4, 6.58, 35.78], [10.14, 4.15, 35.49], [8.1, 6.12, 35.49], [4.86, 1.03, 35.5], [3.34, 9.23, 35.5], [5.56, 3.8, 35.45], [0.39, 1.31, 35.33], [7.82, 8.95, 35.33], [2.65, 6.47, 35.45], [4.1, 5.13, 34.57], [9.47, 10.28, 34.64], [1.81, 8.0, 34.23], [6.72, 7.38, 34.22], [6.4, 2.26, 34.23], [1.48, 2.88, 34.22], [4.45, 10.28, 33.86], [9.12, 5.13, 33.87], [2.32, 1.32, 32.87], [7.48, 3.82, 33.19], [0.72, 6.45, 33.18], [5.89, 8.95, 32.87], [7.8, 1.02, 33.02], [10.44, 9.25, 33.02], [2.98, 4.11, 33.05], [5.22, 6.16, 33.05], [7.99, 6.63, 32.65], [5.06, 1.44, 32.7], [10.25, 3.64, 32.66], [3.15, 8.83, 32.7], [1.5, 5.08, 31.53], [6.7, 5.19, 31.54], [6.46, 0.04, 31.73], [1.74, 10.23, 31.73], [4.57, 7.55, 31.65], [8.67, 2.59, 31.63], [3.64, 2.72, 31.65], [9.57, 7.68, 31.62], [5.28, 3.68, 30.69], [8.29, 9.0, 30.64], [2.93, 6.58, 30.69], [9.95, 1.28, 30.65], [10.28, 6.25, 30.29], [7.97, 4.03, 30.31], [0.99, 9.0, 30.15], [5.62, 6.44, 30.24], [2.58, 3.82, 30.24], [7.22, 1.27, 30.15], [9.47, 10.29, 29.36], [4.1, 5.13, 29.35], [6.57, 2.97, 29.12], [1.64, 7.32, 29.13], [2.99, 6.23, 27.84], [5.24, 4.07, 27.83]], "relaxed_positions_A": [[10.17, 4.06, 6.7], [2.73, 1.11, 6.69], [1.42, 2.58, 7.69], [3.76, 0.01, 7.72], [2.89, 3.91, 8.56], [4.99, 1.25, 8.57], [2.43, 1.31, 9.36], [0.43, 3.85, 9.37], [1.26, 0.0, 10.14], [3.94, 2.58, 10.38], [5.07, 0.86, 11.26], [2.81, 4.29, 11.26], [2.64, 1.71, 12.1], [5.24, 3.44, 12.1], [3.76, 0.0, 13.01], [1.43, 2.58, 13.21], [0.28, 1.28, 14.04], [2.57, 3.87, 14.04], [5.08, 3.87, 14.72], [2.79, 1.28, 14.72], [3.94, 2.58, 15.56], [1.25, 0.0, 15.76], [2.73, 3.44, 16.67], [0.13, 1.71, 16.67], [0.3, 4.28, 17.45], [2.55, 0.87, 17.45], [1.43, 2.58, 18.36], [3.76, 0.0, 18.56], [2.96, 3.86, 19.4], [4.91, 1.29, 19.4], [2.4, 1.29, 20.08], [0.45, 3.86, 20.08], [1.25, 0.0, 20.92], [3.94, 2.58, 21.11], [5.06, 0.87, 22.02], [2.81, 4.28, 22.02], [2.66, 1.72, 22.88], [5.26, 3.44, 22.74], [4.11, 5.15, 23.66], [1.47, 2.64, 23.97], [0.28, 1.33, 24.79], [2.52, 4.03, 24.68], [5.08, 3.77, 25.28], [2.86, 1.37, 25.6], [4.1, 2.68, 26.54], [1.33, 0.05, 26.32], [2.68, 3.49, 27.32], [9.79, 1.19, 27.46], [10.51, 9.21, 6.7], [3.07, 6.26, 6.69], [1.77, 7.73, 7.69], [4.11, 5.16, 7.72], [3.24, 9.06, 8.56], [5.33, 6.4, 8.57], [2.77, 6.46, 9.36], [0.78, 9.0, 9.37], [1.6, 5.15, 10.14], [4.28, 7.73, 10.38], [5.41, 6.01, 11.26], [3.16, 9.44, 11.26], [2.99, 6.86, 12.1], [5.58, 8.59, 12.1], [4.11, 5.15, 13.01], [1.77, 7.73, 13.21], [0.63, 6.43, 14.04], [2.92, 9.02, 14.04], [5.43, 9.02, 14.72], [3.14, 6.43, 14.72], [4.28, 7.73, 15.56], [1.6, 5.15, 15.76], [3.07, 8.59, 16.67], [0.48, 6.86, 16.67], [0.65, 9.43, 17.45], [2.9, 6.02, 17.45], [1.77, 7.73, 18.36], [4.11, 5.15, 18.56], [3.31, 9.01, 19.4], [5.26, 6.44, 19.4], [2.75, 6.44, 20.08], [0.8, 9.01, 20.08], [1.6, 5.15, 20.92], [4.28, 7.73, 21.11], [5.41, 6.02, 22.02], [3.16, 9.43, 22.02], [2.96, 6.87, 22.74], [5.56, 8.58, 22.88], [3.76, -0.0, 23.78], [1.79, 7.74, 23.89], [0.59, 6.48, 24.73], [2.86, 9.11, 24.71], [5.36, 8.93, 25.6], [3.14, 6.53, 25.28], [4.12, 7.62, 26.55], [1.71, 5.24, 26.35], [3.05, 8.86, 27.53], [10.39, 6.85, 27.37], [5.15, 4.06, 6.7], [7.75, 1.11, 6.69], [6.44, 2.58, 7.69], [8.78, 0.01, 7.72], [7.91, 3.91, 8.56], [10.01, 1.25, 8.57], [7.44, 1.31, 9.36], [5.45, 3.85, 9.37], [6.27, 0.0, 10.14], [8.96, 2.58, 10.38], [10.08, 0.86, 11.26], [7.83, 4.29, 11.26], [7.66, 1.71, 12.1], [10.25, 3.44, 12.1], [8.78, 0.0, 13.01], [6.45, 2.58, 13.21], [5.3, 1.28, 14.04], [7.59, 3.87, 14.04], [10.1, 3.87, 14.72], [7.81, 1.28, 14.72], [8.96, 2.58, 15.56], [6.27, 0.0, 15.76], [7.74, 3.44, 16.67], [5.15, 1.71, 16.67], [5.32, 4.28, 17.45], [7.57, 0.87, 17.45], [6.45, 2.58, 18.36], [8.78, 0.0, 18.56], [7.98, 3.86, 19.4], [9.93, 1.29, 19.4], [7.42, 1.29, 20.08], [5.47, 3.86, 20.08], [6.27, 0.0, 20.92], [8.96, 2.58, 21.11], [10.08, 0.87, 22.02], [7.83, 4.28, 22.02], [7.68, 1.7, 22.81], [10.25, 3.45, 22.88], [9.13, 5.15, 23.76], [6.43, 2.56, 23.89], [5.36, 1.19, 24.71], [7.63, 3.82, 24.73], [10.16, 3.82, 25.62], [7.77, 1.24, 25.46], [8.99, 2.45, 26.3], [6.89, 10.24, 26.32], [7.87, 3.45, 27.37], [5.17, 1.44, 27.53], [5.5, 9.21, 6.7], [8.09, 6.26, 6.69], [6.79, 7.73, 7.69], [9.13, 5.16, 7.72], [8.25, 9.06, 8.56], [10.35, 6.4, 8.57], [7.79, 6.46, 9.36], [5.8, 9.0, 9.37], [6.62, 5.15, 10.14], [9.3, 7.73, 10.38], [10.43, 6.01, 11.26], [8.17, 9.44, 11.26], [8.0, 6.86, 12.1], [10.6, 8.59, 12.1], [9.13, 5.15, 13.01], [6.79, 7.73, 13.21], [5.65, 6.43, 14.04], [7.94, 9.02, 14.04], [10.45, 9.02, 14.72], [8.16, 6.43, 14.72], [9.3, 7.73, 15.56], [6.62, 5.15, 15.76], [8.09, 8.59, 16.67], [5.49, 6.86, 16.67], [5.67, 9.43, 17.45], [7.92, 6.02, 17.45], [6.79, 7.73, 18.36], [9.13, 5.15, 18.56], [8.33, 9.01, 19.4], [10.28, 6.44, 19.4], [7.77, 6.44, 20.08], [5.82, 9.01, 20.08], [6.62, 5.15, 20.92], [9.3, 7.73, 21.11], [10.43, 6.02, 22.02], [8.18, 9.43, 22.02], [8.01, 6.85, 22.87], [10.58, 8.6, 22.81], [9.47, 10.3, 23.72], [6.75, 7.66, 23.97], [5.71, 6.27, 24.67], [7.94, 8.97, 24.79], [10.49, 9.06, 25.46], [8.1, 6.47, 25.62], [9.26, 7.84, 26.3], [6.51, 5.06, 26.35], [8.47, 9.1, 27.46], [5.54, 6.81, 27.32], [5.66, 9.05, 50.78], [2.55, 1.21, 50.78], [1.29, 2.02, 49.5], [6.93, 8.27, 49.5], [9.12, 5.15, 49.22], [4.45, 10.29, 49.63], [7.41, 6.35, 48.75], [2.96, 8.96, 48.52], [5.25, 1.32, 48.52], [0.79, 3.94, 48.75], [8.4, 9.25, 48.38], [9.85, 1.04, 48.4], [2.48, 1.45, 47.88], [10.21, 6.42, 48.04], [5.72, 8.84, 47.89], [8.03, 3.87, 48.05], [6.35, 0.1, 47.18], [1.85, 10.19, 47.19], [1.44, 5.07, 47.01], [6.76, 5.21, 47.01], [9.23, 2.48, 47.02], [4.03, 7.92, 47.07], [9.02, 7.81, 47.01], [4.18, 2.37, 47.07], [10.6, 8.78, 46.03], [2.81, 3.71, 46.0], [7.65, 1.5, 46.03], [5.4, 6.57, 45.99], [10.12, 4.11, 45.72], [8.13, 6.17, 45.72], [4.89, 1.01, 45.65], [3.32, 9.28, 45.66], [5.55, 3.8, 45.86], [0.37, 1.29, 45.51], [7.83, 9.0, 45.51], [2.66, 6.49, 45.86], [4.1, 5.14, 44.86], [9.47, 10.29, 44.81], [1.84, 8.03, 44.47], [6.74, 7.42, 44.47], [6.37, 2.25, 44.48], [1.47, 2.86, 44.47], [4.45, 10.29, 44.13], [9.12, 5.14, 44.08], [2.31, 1.32, 43.26], [7.47, 3.81, 43.38], [0.73, 6.47, 43.38], [5.9, 8.96, 43.26], [7.76, 0.97, 43.22], [10.49, 9.3, 43.22], [3.0, 4.09, 43.2], [5.22, 6.19, 43.21], [8.0, 6.61, 42.84], [5.05, 1.45, 42.93], [10.25, 3.67, 42.84], [3.16, 8.83, 42.93], [1.6, 5.14, 41.87], [6.61, 5.14, 41.87], [6.96, 10.29, 41.87], [1.94, 10.29, 41.87], [4.61, 7.76, 41.83], [8.62, 2.52, 41.91], [3.6, 2.52, 41.83], [9.63, 7.76, 41.91], [5.23, 3.67, 40.9], [8.18, 8.83, 40.81], [2.98, 6.61, 40.9], [10.07, 1.44, 40.81], [5.47, 9.31, 40.52], [2.74, 0.97, 40.52], [10.23, 6.19, 40.53], [8.02, 4.09, 40.53], [0.88, 8.96, 40.48], [5.75, 6.47, 40.36], [2.45, 3.81, 40.36], [7.32, 1.32, 40.48], [9.47, 10.29, 39.6], [4.11, 5.14, 39.67], [6.49, 2.89, 39.29], [1.37, 2.23, 39.29], [1.72, 7.39, 39.29], [6.84, 8.05, 39.29], [9.12, 5.14, 38.98], [4.45, 10.29, 38.91], [7.67, 6.47, 38.1], [2.8, 8.96, 38.22], [5.41, 1.32, 38.22], [0.54, 3.81, 38.1], [3.08, 6.12, 38.06], [5.13, 4.15, 38.06], [8.36, 9.24, 38.05], [9.89, 1.04, 38.05], [2.64, 1.46, 37.68], [10.42, 6.6, 37.77], [5.57, 8.82, 37.68], [7.83, 3.68, 37.77], [6.96, 10.29, 36.71], [1.94, 10.29, 36.71], [1.59, 5.14, 36.71], [6.62, 5.14, 36.71], [9.29, 2.61, 36.67], [3.94, 7.67, 36.75], [8.96, 7.67, 36.67], [4.27, 2.6, 36.75], [10.59, 8.82, 35.74], [2.81, 3.68, 35.65], [7.65, 1.46, 35.74], [5.4, 6.59, 35.65], [10.15, 4.16, 35.36], [8.1, 6.12, 35.36], [4.87, 1.04, 35.37], [3.34, 9.24, 35.37], [5.56, 3.81, 35.32], [0.39, 1.32, 35.2], [7.82, 8.96, 35.2], [2.65, 6.47, 35.32], [4.1, 5.14, 34.48], [9.47, 10.29, 34.54], [1.81, 8.02, 34.13], [6.73, 7.38, 34.12], [6.4, 2.26, 34.13], [1.48, 2.9, 34.12], [4.45, 10.29, 33.75], [9.12, 5.14, 33.77], [2.32, 1.34, 32.78], [7.49, 3.82, 33.09], [0.72, 6.46, 33.09], [5.89, 8.94, 32.78], [7.8, 1.02, 32.93], [10.45, 9.26, 32.93], [2.98, 4.13, 32.96], [5.23, 6.15, 32.96], [7.99, 6.61, 32.56], [5.06, 1.43, 32.6], [10.25, 3.67, 32.56], [3.15, 8.85, 32.6], [1.52, 5.1, 31.47], [6.69, 5.18, 31.47], [6.47, 0.05, 31.66], [1.74, 10.23, 31.66], [4.57, 7.54, 31.59], [8.67, 2.6, 31.57], [3.64, 2.74, 31.59], [9.57, 7.68, 31.57], [5.26, 3.7, 30.61], [8.33, 9.02, 30.59], [2.95, 6.58, 30.62], [9.91, 1.26, 30.59], [10.32, 6.28, 30.24], [7.93, 4.0, 30.24], [1.02, 9.02, 30.05], [5.61, 6.43, 30.18], [2.59, 3.85, 30.18], [7.19, 1.26, 30.05], [9.47, 10.29, 29.33], [4.1, 5.14, 29.31], [6.55, 2.97, 29.08], [1.66, 7.32, 29.08], [2.99, 6.23, 27.77], [5.23, 4.07, 27.77]], "largest_force_eV_per_A": 0.051}, "notes_on_the_results": {"known_limit": "Where our DFT code holds a lanthanide's 4f shell in the core, it uses pslibrary's PAW files with an added f projector. That projector was set by agreement with VASP, so a repeat in VASP isn't wholly independent. ", "warnings": ["Alone, the slab of Lu₂O₃ has states deep in its gap, as a face that isn't fully reconstructed does. Its bare levels, the dipole and the work may therefore be far from a real surface's, and so may the line-up where the crystals hardly bond."]}, "run_times": ["structure search with the learned potential PET-MAD and D3 (352 atoms): 884 s on 16 vCPUs (AMD EPYC).", "r²SCAN+rVV10 potentials and edges of a bulk crystal in our DFT code, 2 runs (12 to 40 atoms): 8 to 13 s each on 16 vCPUs (AMD EPYC).", "HSE06 band edges of a bulk crystal in our DFT code (12 atoms): 42 s on 16 vCPUs (AMD EPYC).", "HSE06 band edges of a bulk crystal in our DFT code (40 atoms): 102 s on 60 vCPUs (AMD EPYC).", "r²SCAN+rVV10 relaxation of a slab in our DFT code, 8 runs (160 to 352 atoms): 1,502 to 22,843 s each on 16 vCPUs (Intel Xeon).", "r²SCAN+rVV10 single point of a slab in our DFT code, 5 runs (160 to 352 atoms): 322 to 5,616 s each on 16 vCPUs (Intel Xeon)."]}